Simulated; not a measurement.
{"formula": "Ba4Pt3Cu", "space_group": "Pmm2", "property": "Bader charges", "method": {"name": "r²SCAN, with Bader's analysis of the density", "program": "our DFT code", "known_error": "In our tests on over 100 crystals, our DFT code's and VASP's mean charges of an element differed by 0.01 e in the median, and by about 0.3 e at most, in perchlorates, where our DFT code's match a calculation with all the electrons."}, "notes": ["Sites are numbered by element in the order of the structure's list, and are given only where an element's atoms differ by 0.05 e or more.", "A Bader charge is not an oxidation state: in a salt it's usually smaller, and in an alloy it also counts how the atoms share the space.", "Our own script averages the atoms' charges, and gives any maximum of the density on a bond between two like atoms of a non-metal or metalloid to those atoms.", "Electrons between the atoms, as in an electride, count as an atom's unless the density has a maximum there.", "The values leave out spin–orbit coupling."], "values": {"mean_charges_e": {"Ba": 1.19, "Pt": -1.37, "Cu": -0.65}, "charges_of_unlike_sites_e": {"Ba1": 1.15, "Ba2": 1.19, "Ba3": 1.22, "Ba4": 1.2, "Pt1": -1.33, "Pt2": -1.32, "Pt3": -1.46}, "mean_basin_volumes_Å3": {"Ba": 28.7, "Pt": 33.5, "Cu": 26.4}}, "structure": {"cell": {"a": 4.433, "b": 4.637, "c": 11.757}, "sites": [["Ba", "1a", 0, 0, 0], ["Ba", "1b", 0, 0.5, 0.2874], ["Ba", "1c", 0.5, 0, 0.503], ["Ba", "1d", 0.5, 0.5, 0.7696], ["Pt", "1a", 0, 0, 0.7187], ["Pt", "1b", 0, 0.5, 0.5619], ["Pt", "1c", 0.5, 0, 0.1959], ["Cu", "1d", 0.5, 0.5, 0.0935]], "relaxed_in": "r²SCAN", "starting_structure": "a guess, made by putting other elements into a known structure and scaling its cell"}, "ground_state": {"method": "r²SCAN", "program": "our DFT code", "energy_above_hull_meV_per_atom": 45, "magnetic_order": "none"}, "run_times": {"this_property": ["Our DFT code, r²SCAN single point with Bader charges (8 atoms, 384 k-points): 49 s on 4 vCPUs (AMD EPYC)."]}}